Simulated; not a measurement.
{"series": "Adsorption of AcOH on hydroxylated (0001) faces of semiconductors", "what_changes": "the compound", "about": "These values are gathered from the members' own records, and the series may have further members that aren't given here. A pair of members is compared in the methods that have both. The methods disagree on it if two put it in opposite orders, each by more than any stated margin, and it's otherwise too close to tell if one is within that margin. Signs are counted likewise. A percentage is null where the mean size is within the margin. Agreement between methods doesn't show that they're right.", "quantities": [{"quantity": "adsorption energy, in eV", "methods_and_checks": ["Plane-wave PAW DFT, with one adsorbate in a periodic slab's cell. A learned potential proposed the poses, r²SCAN+rVV10 relaxed the best, and the other functionals took its lowest structure, which they relaxed again on metals and left as it was elsewhere, so another form may be lower in them. Each value is for the lowest structure found in which the adsorbate stays whole, counted from the clean slab and the free adsorbate, and is negative for binding. A member that reacted in every start, or in effect in its lowest structure, is missing. Reactions weren't searched for and no barrier was calculated, so a member with no remark on a lower product may be only metastable too. Members can also differ in their cell, as each one's coverage shows, and unlike surfaces in their slab's thickness and in how fully they're ended."], "members": [{"member": "4H-SiC(0001), with one OH on each top Si atom", "note": "1.0 per nm²; hydrogen-bonded; its class is unchecked against measurements", "r²SCAN+rVV10": -0.65, "rev-vdW-DF2": -0.58, "RPBE-D3": -0.49, "HSE06-D3": -0.61, "ωB97M-V": -0.61}, {"member": "AlN(0001), with OH on three in four of the top Al atoms and H₂O on the rest", "note": "1.0 per nm²; hydrogen-bonded; counted from a metastable form of the clean slab; the search also met a lower product of a reaction, at -1.10 eV in r²SCAN+rVV10; its class is unchecked against measurements", "r²SCAN+rVV10": -0.93, "rev-vdW-DF2": -0.85, "RPBE-D3": -0.73, "HSE06-D3": -0.89, "ωB97M-V": -0.8}, {"member": "GaN(0001), with OH on three in four of the top Ga atoms and H₂O on the rest", "note": "1.0 per nm²; hydrogen-bonded; counted from a metastable form of the clean slab; its class is unchecked against measurements", "r²SCAN+rVV10": -0.86, "rev-vdW-DF2": -0.77, "RPBE-D3": -0.64, "HSE06-D3": -0.83, "ωB97M-V": -0.78}, {"member": "hydroxylated wurtzite ZnO(0001), with 5.6 bridging OH per nm²", "note": "0.9 per nm²; C bonded to the surface's O at 1.46 Å, hydrogen-bonded, with 5 Zn–O bonds of the slab opened; the search also met a lower product of a reaction, at -2.17 eV in r²SCAN+rVV10; its class is unchecked against measurements", "r²SCAN+rVV10": -1.32, "rev-vdW-DF2": -1.13, "RPBE-D3": -1.02, "HSE06-D3": -1.37, "ωB97M-V": -1.23}], "agreement": {"margin": 0.05, "all methods": {"on_each_member's_sign": {"agree": 4, "disagree": 0}, "on_each_pair's_order": {"agree": 5, "disagree": 0, "too_close_to_tell": 1}}, "rev-vdW-DF2 against r²SCAN+rVV10": {"on_each_member's_sign": {"agree": 4, "disagree": 0}, "on_each_pair's_order": {"agree": 6, "disagree": 0}, "mean_difference": 0.108, "mean_absolute_difference_as_percent_of_the_mean_size": 11.4, "mean_absolute_difference_in_changes_between_members_as_percent_of_their_mean_size": 17.8}, "RPBE-D3 against r²SCAN+rVV10": {"on_each_member's_sign": {"agree": 4, "disagree": 0}, "on_each_pair's_order": {"agree": 6, "disagree": 0}, "mean_difference": 0.22, "mean_absolute_difference_as_percent_of_the_mean_size": 23.4, "mean_absolute_difference_in_changes_between_members_as_percent_of_their_mean_size": 21.2}, "HSE06-D3 against r²SCAN+rVV10": {"on_each_member's_sign": {"agree": 4, "disagree": 0}, "on_each_pair's_order": {"agree": 6, "disagree": 0}, "mean_difference": 0.015, "mean_absolute_difference_as_percent_of_the_mean_size": 4.3, "mean_absolute_difference_in_changes_between_members_as_percent_of_their_mean_size": 13.5}, "ωB97M-V against r²SCAN+rVV10": {"on_each_member's_sign": {"agree": 4, "disagree": 0}, "on_each_pair's_order": {"agree": 5, "disagree": 0, "too_close_to_tell": 1}, "mean_difference": 0.085, "mean_absolute_difference_as_percent_of_the_mean_size": 9.0, "mean_absolute_difference_in_changes_between_members_as_percent_of_their_mean_size": 13.5}}}]}